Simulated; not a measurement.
{"material": "amorphous As₂₁S₇₉", "family": "chalcogenide glasses", "design": {"Ge": 0, "As": 21, "Sb": 0, "Si": 0, "Ga": 0, "chalcogens": {"S": 100}}, "nominal_atomic_percent": {"As": 21, "S": 79.0}, "method": "One small cell of this glass, which a learned potential quenched from the melt. r²SCAN-D3 in the DFT code relaxed the atoms without spin, in a cell whose volume the potential had set, and HSE06 was run on the result. A gap lies between a cell's highest filled and lowest empty levels at Γ. The gap without tail states leaves about four orbitals per hundred atoms out of each band. The formation energy is from the elements' crystals, with no correction. The quench is many orders of magnitude faster than any real melt's, and the glass has no hydrogen or pores, so a deposited film may be denser or lighter. This composition may crystallise or unmix when it is really melted. In tests r²SCAN-D3 lowered the potential's resting cells by 20 to 75 meV/atom, so the potential's structures are approximate.", "check_against_measurements": "None of these values has been checked against measurements.", "atoms_in_the_cell": {"As": 18, "S": 65}, "shows_crystalline_order": false, "formation_energy_ev_per_atom": 0.011, "r2scan_gap_ev": 1.239, "r2scan_gap_without_tail_states_ev": 2.097, "hse06_gap_ev": 1.759, "hse06_gap_without_tail_states_ev": 2.761, "relaxation": {"converged": true, "steps": 57, "energy_change_ev": -3.5, "largest_force_left_ev_per_angstrom": 0.06}, "structure_from_the_learned_potential": {"cubic_cell_side_angstrom": 13.161, "positions_angstrom": {"As": [[10.552, 5.191, 4.353], [0.242, 7.091, 9.384], [5.115, 1.646, 10.798], [1.294, 9.418, 5.275], [2.143, 1.639, 9.05], [1.627, 9.789, 11.959], [7.225, 11.143, 6.244], [8.17, 2.187, 2.865], [3.799, 0.96, 1.788], [10.36, 11.886, 7.727], [3.397, 11.754, 4.212], [0.771, 5.629, 3.925], [7.53, 3.284, 8.648], [10.322, 5.093, 7.909], [10.976, 8.262, 11.409], [6.273, 4.343, 4.434], [2.432, 4.886, 9.037], [0.421, 12.943, 7.169]], "S": [[11.313, 10.759, 5.516], [5.283, 6.957, 12.942], [2.796, 4.099, 11.167], [8.59, 12.868, 6.714], [3.314, 6.606, 0.361], [0.19, 3.531, 1.31], [11.007, 4.281, 12.353], [1.144, 11.438, 4.273], [8.412, 10.886, 10.324], [3.541, 5.574, 6.003], [9.922, 7.282, 0.035], [10.202, 1.858, 3.93], [6.41, 7.037, 1.486], [9.347, 5.455, 12.507], [4.335, 4.028, 3.195], [8.42, 12.218, 0.552], [7.902, 10.889, 4.074], [0.169, 4.835, 9.153], [4.368, 1.236, 8.69], [5.496, 7.97, 7.15], [9.968, 7.39, 3.999], [1.198, 12.74, 9.296], [11.422, 13.122, 1.51], [2.433, 10.121, 7.138], [12.436, 9.354, 6.394], [1.5, 1.77, 6.887], [4.988, 2.945, 1.589], [9.753, 3.156, 8.92], [4.822, 3.926, 10.958], [3.132, 7.432, 2.208], [2.502, 7.123, 9.413], [8.465, 9.395, 7.075], [5.035, 4.31, 6.511], [6.587, 11.659, 9.666], [11.535, 0.649, 7.562], [6.432, 9.568, 3.473], [3.115, 11.559, 11.991], [8.897, 6.464, 9.129], [0.453, 3.422, 3.31], [6.873, 2.189, 4.734], [5.298, 10.116, 10.08], [9.046, 4.883, 6.044], [1.209, 9.762, 1.042], [5.57, 12.705, 1.861], [10.614, 13.09, 3.396], [12.887, 11.029, 11.612], [7.372, 7.831, 6.341], [11.706, 8.112, 3.122], [7.067, 9.001, 1.585], [7.323, 1.951, 10.461], [7.23, 5.404, 9.558], [8.185, 4.389, 2.612], [11.287, 3.573, 1.113], [3.066, 9.441, 1.844], [6.693, 0.165, 0.228], [12.978, 7.201, 11.614], [11.511, 10.029, 12.737], [3.697, 11.593, 6.511], [12.617, 6.515, 2.249], [12.421, 5.586, 5.616], [4.82, 10.42, 12.048], [4.363, 7.401, 5.519], [9.882, 0.474, 0.251], [9.747, 12.353, 10.003], [3.396, 0.847, 4.019]]}}, "structure_relaxed_by_dft": {"cubic_cell_side_angstrom": 13.161, "positions_angstrom": {"As": [[10.082, 5.468, 3.817], [0.448, 7.013, 9.296], [5.335, 1.943, 11.1], [0.877, 8.701, 6.534], [2.341, 2.003, 8.967], [1.7, 10.122, 12.159], [7.04, 11.213, 5.465], [8.213, 2.517, 2.725], [4.084, 12.796, 2.154], [10.361, 12.364, 7.006], [3.245, 10.759, 5.0], [0.777, 5.952, 3.775], [7.286, 3.82, 8.862], [10.288, 4.224, 6.856], [11.108, 8.27, 11.197], [5.41, 4.047, 3.881], [2.759, 4.858, 9.469], [1.026, 12.932, 7.132]], "S": [[10.894, 10.356, 5.981], [4.598, 7.383, 12.882], [2.927, 4.244, 11.683], [8.351, 12.926, 6.1], [3.388, 6.511, 1.109], [0.369, 3.015, 2.127], [12.177, 4.333, 12.509], [1.021, 10.229, 4.874], [8.694, 11.166, 10.008], [3.248, 5.53, 6.118], [10.1, 7.07, 12.864], [10.146, 1.91, 3.779], [6.541, 7.518, 0.408], [10.348, 5.171, 12.118], [3.478, 2.823, 3.545], [8.234, 12.218, 13.074], [8.236, 9.809, 4.146], [0.531, 4.735, 9.177], [4.59, 1.566, 8.932], [5.036, 7.814, 7.627], [9.664, 7.474, 2.868], [1.24, 0.047, 9.349], [11.071, 12.703, 1.618], [2.333, 10.135, 8.177], [11.881, 9.276, 7.367], [1.945, 1.824, 6.759], [3.763, 1.896, 1.749], [8.862, 2.711, 7.723], [4.979, 4.146, 11.552], [3.28, 7.95, 2.646], [2.667, 7.149, 9.607], [7.406, 9.961, 7.367], [4.918, 4.387, 6.09], [6.856, 12.278, 9.688], [11.673, 0.85, 6.786], [6.56, 8.892, 3.393], [3.102, 11.941, 11.916], [10.437, 5.32, 8.836], [13.014, 3.868, 3.926], [6.867, 2.534, 4.601], [5.498, 10.782, 9.884], [8.881, 5.585, 5.737], [1.249, 10.309, 1.253], [6.328, 12.716, 2.633], [10.013, 13.064, 3.331], [12.882, 11.115, 11.486], [6.964, 8.054, 6.887], [11.546, 8.326, 2.819], [6.646, 9.342, 1.332], [7.493, 2.371, 10.648], [8.484, 5.741, 9.252], [8.527, 4.683, 2.318], [11.931, 2.911, 0.856], [3.162, 9.793, 1.809], [6.718, 0.17, 0.67], [13.153, 7.388, 11.469], [11.489, 10.08, 12.568], [3.223, 11.646, 7.169], [12.773, 6.983, 1.963], [12.763, 6.7, 5.453], [4.833, 10.837, 11.847], [3.882, 7.514, 5.956], [9.91, 0.26, 0.065], [10.138, 12.338, 9.35], [3.217, 12.893, 4.24]]}}, "run_times": ["a learned potential's quench at 0.5 K/ps in LAMMPS, 4 melts to a run, 4 runs (400 atoms): 3,907 to 7,066 s each on 4 vCPUs (AMD EPYC, Intel Xeon).", "a learned potential's quench of 6 small cells in LAMMPS (78 atoms): 296 s on 4 vCPUs (Intel Xeon).", "r²SCAN-D3 relaxation, 6 runs (77 to 83 atoms): 158 to 377 s each on 16 vCPUs (AMD EPYC, Intel Xeon).", "r²SCAN-D3 single point, 6 runs (77 to 83 atoms): 6 to 18 s each on 16 vCPUs (AMD EPYC, Intel Xeon).", "HSE06 single point, 6 runs (77 to 83 atoms): 15 to 34 s each on 16 vCPUs (AMD EPYC, Intel Xeon)."]}